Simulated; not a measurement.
{"material": "amorphous Ge₃₀Si₁₀S₄₈.₆Se₁₁.₄", "family": "chalcogenide glasses", "design": {"Ge": 30, "As": 0, "Sb": 0, "Si": 10, "Ga": 0, "chalcogens": {"S": 81, "Se": 19}}, "nominal_atomic_percent": {"Ge": 30, "Si": 10, "S": 48.6, "Se": 11.4}, "method": "One small cell of this glass, which a learned potential quenched from the melt. r²SCAN-D3 in the DFT code relaxed the atoms without spin, in a cell whose volume the potential had set, and HSE06 was run on the result. A gap lies between a cell's highest filled and lowest empty levels at Γ. The gap without tail states leaves about four orbitals per hundred atoms out of each band. The formation energy is from the elements' crystals, with no correction. The quench is many orders of magnitude faster than any real melt's, and the glass has no hydrogen or pores, so a deposited film may be denser or lighter. This composition may crystallise or unmix when it is really melted. In tests r²SCAN-D3 lowered the potential's resting cells by 20 to 75 meV/atom, so the potential's structures are approximate.", "check_against_measurements": "None of these values has been checked against measurements.", "atoms_in_the_cell": {"Ge": 24, "S": 38, "Se": 9, "Si": 8}, "shows_crystalline_order": false, "formation_energy_ev_per_atom": -0.332, "r2scan_gap_ev": 1.267, "r2scan_gap_without_tail_states_ev": 1.902, "hse06_gap_ev": 1.757, "hse06_gap_without_tail_states_ev": 2.439, "relaxation": {"converged": true, "steps": 17, "energy_change_ev": -2.798, "largest_force_left_ev_per_angstrom": 0.05}, "structure_from_the_learned_potential": {"cubic_cell_side_angstrom": 12.849, "positions_angstrom": {"Ge": [[5.614, 0.186, 8.154], [0.005, 10.784, 5.554], [7.216, 11.838, 5.084], [3.429, 3.382, 8.604], [3.007, 6.697, 6.308], [1.303, 3.191, 1.019], [3.291, 12.605, 3.549], [7.788, 8.567, 5.544], [1.022, 8.458, 8.38], [11.814, 7.302, 5.372], [10.741, 8.008, 11.787], [9.951, 9.162, 3.416], [6.759, 7.574, 7.65], [1.829, 11.16, 0.985], [2.886, 7.504, 2.496], [2.289, 11.849, 11.434], [0.721, 3.225, 5.526], [12.711, 3.132, 3.119], [9.583, 12.048, 11.9], [7.972, 1.647, 5.856], [0.12, 10.498, 10.616], [2.092, 0.596, 6.629], [9.175, 4.124, 10.888], [5.631, 11.928, 1.399]], "S": [[3.822, 10.407, 10.457], [0.952, 8.328, 10.609], [6.621, 2.12, 7.586], [6.426, 8.424, 9.729], [3.664, 10.517, 2.198], [8.512, 6.283, 8.303], [6.68, 0.954, 4.171], [6.385, 10.354, 12.711], [2.388, 11.469, 5.592], [10.994, 1.616, 3.135], [3.981, 3.595, 10.864], [6.783, 12.301, 9.946], [0.249, 9.522, 1.184], [1.279, 5.055, 12.54], [7.742, 6.521, 4.502], [10.486, 3.179, 12.571], [7.262, 3.18, 11.838], [9.705, 9.871, 0.319], [1.197, 3.888, 9.141], [10.07, 9.052, 5.848], [0.132, 10.508, 8.168], [0.741, 8.7, 4.891], [5.275, 4.275, 4.092], [11.237, 4.89, 3.042], [11.73, 12.518, 12.831], [1.027, 1.889, 11.999], [9.871, 9.036, 9.886], [4.552, 6.283, 1.393], [4.406, 7.796, 4.611], [10.849, 11.285, 3.139], [9.224, 3.465, 5.526], [9.056, 12.559, 6.134], [8.092, 3.571, 2.297], [5.341, 5.827, 7.049], [1.993, 5.457, 3.387], [3.149, 8.507, 7.752], [4.45, 0.251, 12.451], [12.839, 1.277, 6.637]], "Se": [[5.576, 11.182, 6.657], [3.61, 2.762, 1.573], [1.141, 0.066, 2.468], [3.037, 2.312, 5.307], [8.441, 0.347, 0.975], [8.625, 6.55, 12.023], [3.245, 0.634, 8.761], [12.532, 6.654, 7.645], [7.409, 10.041, 3.543]], "Si": [[5.731, 6.147, 4.933], [5.362, 11.528, 11.324], [3.827, 4.738, 2.61], [8.373, 7.576, 9.975], [9.847, 3.344, 3.468], [8.623, 2.563, 0.463], [1.893, 3.619, 11.094], [11.426, 10.812, 1.159]]}}, "structure_relaxed_by_dft": {"cubic_cell_side_angstrom": 12.849, "positions_angstrom": {"Ge": [[5.728, 0.246, 8.09], [12.785, 10.633, 5.449], [7.397, 11.889, 5.182], [3.022, 3.68, 8.284], [2.055, 7.016, 6.353], [1.341, 3.299, 0.879], [2.759, 12.269, 3.757], [7.677, 8.366, 5.706], [0.596, 8.978, 8.637], [11.337, 7.01, 6.114], [11.022, 7.904, 11.613], [9.816, 9.035, 3.408], [6.736, 7.359, 7.775], [2.019, 11.002, 1.075], [3.115, 7.578, 2.437], [2.547, 11.794, 11.591], [1.436, 3.02, 5.278], [0.04, 3.095, 3.06], [9.388, 11.58, 11.963], [8.129, 1.693, 5.871], [0.11, 11.8, 10.538], [2.329, 0.315, 6.605], [9.205, 3.935, 10.74], [6.051, 12.468, 1.178]], "S": [[3.901, 10.273, 10.549], [0.591, 9.529, 10.831], [6.64, 2.201, 7.493], [6.487, 8.332, 9.717], [3.83, 10.784, 2.503], [8.634, 6.281, 8.218], [7.016, 0.927, 4.08], [6.644, 10.576, 12.69], [2.405, 11.086, 5.688], [11.123, 1.621, 3.038], [3.816, 3.942, 10.424], [6.91, 12.303, 9.804], [0.471, 9.364, 1.446], [1.171, 5.13, 12.405], [7.39, 6.521, 4.484], [10.583, 3.016, 12.442], [7.301, 3.073, 11.85], [9.936, 9.474, 0.41], [0.836, 3.664, 9.019], [9.812, 9.044, 5.965], [12.453, 10.751, 7.763], [0.314, 8.256, 5.093], [4.952, 4.259, 4.369], [11.454, 4.878, 3.252], [11.804, 12.224, 12.752], [1.221, 1.903, 11.953], [9.893, 9.129, 9.908], [4.877, 6.326, 1.539], [4.056, 7.836, 4.799], [10.696, 11.145, 3.11], [9.372, 3.476, 5.559], [9.153, 12.578, 6.359], [8.239, 3.592, 2.264], [5.204, 5.87, 7.248], [1.988, 5.567, 3.056], [2.648, 8.661, 7.898], [4.46, 0.324, 12.082], [0.341, 1.135, 6.317]], "Se": [[5.576, 11.303, 6.563], [3.66, 2.824, 1.485], [1.031, 12.837, 2.33], [3.55, 1.454, 4.832], [8.572, 0.286, 1.005], [8.836, 6.396, 11.842], [3.411, 0.71, 8.688], [12.311, 6.934, 8.397], [7.298, 9.94, 3.825]], "Si": [[5.363, 6.182, 5.12], [5.485, 11.5, 11.178], [3.891, 4.784, 2.553], [8.502, 7.576, 9.95], [9.99, 3.348, 3.454], [8.731, 2.546, 0.423], [1.764, 3.71, 10.916], [11.57, 10.58, 1.255]]}}, "run_times": ["a learned potential's quench at 0.5 K/ps in LAMMPS, 4 melts to a run, 4 runs (399 to 401 atoms): 4,947 to 5,458 s each on 4 vCPUs (AMD EPYC, Intel Xeon).", "a learned potential's quench of 6 small cells in LAMMPS (80 atoms): 316 s on 4 vCPUs (AMD EPYC).", "r²SCAN-D3 relaxation, 6 runs (79 to 80 atoms): 81 to 216 s each on 16 vCPUs (AMD EPYC, Intel Xeon).", "r²SCAN-D3 single point, 6 runs (79 to 80 atoms): 7 to 24 s each on 16 vCPUs (AMD EPYC, Intel Xeon).", "HSE06 single point, 6 runs (79 to 80 atoms): 21 to 50 s each on 16 vCPUs (AMD EPYC, Intel Xeon)."]}